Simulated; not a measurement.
{"property": "segregation of a dopant, solute or vacancy to a planar fault", "host": "Ru", "host_structure": "hcp", "fault": "top of the slip by 1/3[1 -1 0 0] on (0 0 0 1)", "guest": "Zn on a site of Ru", "series": ["Guests on sites of Ru at the top of the slip by 1/3[1 -1 0 0] on (0 0 0 1) in hcp Ru"], "definition": "A segregation energy is that of the cell with the guest at a site, less that with it at the reference, 9.7 Å from the fault's middle. A negative one means that the fault binds the guest. The crystal has slipped by 0.56 of the vector, where its energy is highest, so a negative one lowers the barrier to slip.", "method": "r²SCAN, with plane waves and PAW, in a fixed periodic cell of 120 sites, in which the faults lie 21 Å apart and the guest 9.4 Å from its images. The learned potential PET-MAD, which knows no charge, relaxed 15 starts, with the guest or its neighbours pushed off each site. r²SCAN relaxed every atom, from each ideal site, keeping each start's symmetry, with each atomic plane's centre held sideways. The plane waves faded out smoothly about a cutoff of 450 eV, with Gaussian smearing of 0.2 eV, and energies are taken to zero width. It was relaxed on 4×4×1 k-points, and its energy is on 7×7×2. The DFT code's search for lower electronic states ran on each final structure, on the coarser mesh, and included magnetic ones. PBEsol and RPBE repeated the main sites as single points on r²SCAN's structures, at 360 and 360 eV. The structures were scaled by 0.996 for PBEsol and 1.011 for RPBE, which brings the pure host to that functional's own volume. There is no spin–orbit coupling, and no vibration or temperature. Neighbours are listed out to 3.22 Å, or to 1.22 times the nearest one's distance if that is more.", "known_errors": "These segregation energies haven't been checked against measurements. Wider or longer cells, or denser k-meshes, moved the energies of ten substitutional solutes in nonmagnetic elemental metals by 0.005 eV (5%) on average, and at most by 0.02. Larger cells weren't tried in compounds. A search with three times the starts and no symmetry changed one of 13 cases drawn at random, none of them an interstitial, by over 0.01 eV. That was Ni in TiN, by 0.06, which can leave its site in several directions. A metal's expansion is an estimate, corrected by the finer mesh's stress and a guessed stiffness, and can differ by 0.05 Å from its relaxed structure's.", "doubts": ["Some of these results are doubtful; see the notes after them."], "segregation_energy_on_the_site_nearest_the_fault's_middle_eV": {"r2SCAN": -0.595, "PBEsol": -0.596, "RPBE": -0.566}, "agreement": "The methods agree on the sign. They span 0.03, or 5% of their mean size.", "sites": [{"height_ang": -1.15, "segregation_energy_eV": {"r2SCAN": -0.595, "PBEsol": -0.596, "RPBE": -0.566}, "r2SCAN": {"without_the_guest": {"neighbours_ang": "3 Ru at 2.618, 2 Ru at 2.673, 6 Ru at 2.704, 1 Ru at 3.219", "bader_charge_e": -0.02}, "neighbours_ang": "2 Ru at 2.635, 2 Ru at 2.674, 1 Ru at 2.696, 2 Ru at 2.734, 2 Ru at 2.743, 2 Ru at 2.764, 1 Ru at 3.188", "move_off_the_site_ang": 0.06, "bader_charge_e": 0.3, "segregation_on_the_coarser_mesh_eV": -0.539}}, {"height_ang": -3.25, "segregation_energy_eV": {"r2SCAN": 0.107, "PBEsol": 0.109, "RPBE": 0.102}, "r2SCAN": {"without_the_guest": {"neighbours_ang": "3 Ru at 2.618, 3 Ru at 2.633, 6 Ru at 2.704", "bader_charge_e": 0.02}, "neighbours_ang": "1 Ru at 2.643, 4 Ru at 2.665, 1 Ru at 2.678, 2 Ru at 2.691, 2 Ru at 2.708, 2 Ru at 2.735", "move_off_the_site_ang": 0.03, "bader_charge_e": 0.33, "segregation_on_the_coarser_mesh_eV": 0.129}}, {"height_ang": -5.37, "segregation_energy_eV": {"r2SCAN": 0.037}, "r2SCAN": {"without_the_guest": {"neighbours_ang": "3 Ru at 2.633, 3 Ru at 2.654, 6 Ru at 2.704", "bader_charge_e": 0.0}, "neighbours_ang": "3 Ru at 2.664, 3 Ru at 2.673, 2 Ru at 2.715, 4 Ru at 2.723", "move_off_the_site_ang": 0.03, "bader_charge_e": 0.32, "segregation_on_the_coarser_mesh_eV": 0.074}}, {"height_ang": -7.52, "segregation_energy_eV": {"r2SCAN": -0.093}, "r2SCAN": {"without_the_guest": {"neighbours_ang": "3 Ru at 2.643, 3 Ru at 2.654, 6 Ru at 2.704", "bader_charge_e": -0.01}, "neighbours_ang": "6 Ru at 2.675, 6 Ru at 2.724", "move_off_the_site_ang": 0.01, "bader_charge_e": 0.32, "segregation_on_the_coarser_mesh_eV": -0.081}}, {"height_ang": 9.65, "role": "the reference", "stands_at_eV": 0.0, "r2SCAN": {"without_the_guest": {"neighbours_ang": "3 Ru at 2.636, 3 Ru at 2.643, 6 Ru at 2.704", "bader_charge_e": 0.0}, "neighbours_ang": "6 Ru at 2.671, 6 Ru at 2.717", "move_off_the_site_ang": 0.01, "bader_charge_e": 0.32}}], "change_in_the_fault's_energy_for_each_percent_of_those_sites_mJ_per_m2": {"about": "It's an estimate for dilute guests spread at random, with no segregation. One part sums the energies on the 6 atomic planes of Ru nearest the fault, and is uncertain by about 14.1, from the reference alone. The other is from the fault's own stress, as each per cent changes the lattice by +0.005%, taken as alike along all axes.", "r2SCAN": -22.8, "its_parts": {"from_the_sites": -22.8, "from_the_lattice": 0.0}}, "relaxation_volume_at_the_reference_from_the_cell's_pressure_r2SCAN_ang3": 0.2, "clean_fault_r2SCAN": {"energy_mJ_per_m2": 1026, "expansion_along_the_normal_ang": 0.11, "volume_for_each_site_ang3": 13.57}, "perfect_crystal_r2SCAN": {"space_group": "P6_3/mmc (194)", "unstrained_cell_to_which_the_indices_refer": {"a_ang": 2.704, "b_ang": 2.704, "c_ang": 4.263, "alpha": 90.0, "beta": 90.0, "gamma": 120.0}, "bulk_modulus_at_fixed_shape_and_sites_GPa": 338}, "structures_r2SCAN": {"about": "The atoms are those nearest the guest, in Å from it, with z along the fault's normal.", "cell_ang": [[8.113, -4.684, 0.0], [0.0, 9.368, 0.0], [0.0, 0.874, 21.427]], "at_a_height_of_-1.15_ang": ["Zn 0.000 0.000 0.000", "Ru -1.372 0.094 2.248", "Ru 1.372 0.094 2.248", "Ru -1.345 -0.784 -2.174", "Ru 1.345 -0.784 -2.174", "Ru 0.000 1.564 -2.197", "Ru -1.367 -2.368 -0.027", "Ru 1.367 -2.368 -0.027", "Ru 1.376 2.372 -0.037", "Ru -1.376 2.372 -0.037", "Ru 2.763 -0.014 -0.070", "Ru -2.763 -0.014 -0.070", "Ru 0.000 -2.264 2.245", "Ru 0.000 2.411 2.226", "Ru 2.691 1.550 -2.154", "Ru -2.691 1.550 -2.154", "Ru 0.000 -3.119 -2.157", "Ru -2.709 -2.249 2.255", "Ru 2.709 -2.249 2.255", "Ru 2.707 2.424 2.247", "Ru -2.707 2.424 2.247", "Ru 0.000 -0.003 -4.275", "Ru 0.000 0.869 4.337", "Ru -1.353 3.898 -2.171", "Ru -2.704 -3.127 -2.171", "Ru 2.704 -3.127 -2.171", "Ru 4.052 2.329 -0.060", "Ru 0.000 4.673 -0.076", "Ru -4.052 2.329 -0.060", "Ru -1.350 -1.474 4.352"], "at_the_reference": ["Zn 0.000 0.000 0.000", "Ru 1.355 0.781 -2.163", "Ru 0.000 -1.566 -2.161", "Ru -1.355 0.781 -2.163", "Ru 1.351 0.779 2.170", "Ru 0.000 -1.560 2.169", "Ru -1.351 0.779 2.170", "Ru 1.353 2.355 0.008", "Ru -1.353 2.355 0.008", "Ru 2.718 -0.006 0.010", "Ru -1.363 -2.351 0.011", "Ru 1.363 -2.351 0.011", "Ru -2.718 -0.006 0.010", "Ru -2.701 -1.559 -2.117", "Ru 2.701 -1.559 -2.117", "Ru 0.000 3.120 -2.119", "Ru 0.000 3.118 2.128", "Ru -2.700 -1.559 2.129", "Ru 2.700 -1.559 2.129", "Ru 0.000 -0.001 4.255", "Ru 0.000 -0.002 -4.257", "Ru 4.056 0.781 -2.125", "Ru -4.056 0.781 -2.125", "Ru -2.706 3.122 -2.123", "Ru -1.352 -3.906 -2.125", "Ru 1.352 -3.906 -2.125", "Ru 2.706 3.123 2.135", "Ru -2.706 3.123 2.135", "Ru 1.352 -3.907 2.136", "Ru 4.055 2.340 0.011"]}, "notes_on_the_results": {"doubts": ["The two farthest sites differ by 0.093 eV, or 16% of the largest energy near the fault, so the reference is that uncertain."]}, "run_times": ["r²SCAN relaxation of the perfect crystal, in the DFT code (2 atoms): 19 s on 8 vCPUs (AMD EPYC).", "r²SCAN single points of the perfect crystal, in the DFT code (10 atoms): 38 s on 8 vCPUs (AMD EPYC).", "r²SCAN relaxations and single points along a slip, in the DFT code, 2 runs (10 atoms): 110 to 1,107 s each on 16 vCPUs (AMD EPYC).", "a search of a guest's sites and forms on the learned potential PET-MAD (120 atoms): 51 s on 16 vCPUs (AMD EPYC).", "r²SCAN runs of the wide cell without a guest, in the DFT code, 2 runs (120 atoms): 154 to 1,197 s each on 16 vCPUs (AMD EPYC).", "r²SCAN relaxation and single point of a guest at one site, in the DFT code, 5 runs (120 atoms): 2,243 to 4,263 s each on 16 vCPUs (AMD EPYC, Intel Xeon).", "PBEsol search for the perfect crystal's volume, in the DFT code (2 atoms): 7 s on 8 vCPUs (AMD EPYC).", "PBEsol single points on r²SCAN's structures, in the DFT code, 3 runs (120 atoms): 813 to 996 s each on 16 vCPUs (AMD EPYC).", "RPBE search for the perfect crystal's volume, in the DFT code (2 atoms): 9 s on 8 vCPUs (AMD EPYC).", "RPBE single points on r²SCAN's structures, in the DFT code, 3 runs (120 atoms): 554 to 1,020 s each on 16 vCPUs (AMD EPYC)."]}